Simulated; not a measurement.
{"material": "I4/m Ga₂Te₅(101) on Fm-3m Ar(111)", "family": "junctions of semiconductors and insulators", "design": {"substrate": "Ar", "film": "Ga2Te5", "fit": 1}, "method": "One abrupt interface between two stoichiometric slabs in vacuum, at 0 K, with the film strained to the substrate. Indices are on the axes of each space group's standard setting. Each crystal was relaxed beforehand in r²SCAN+rVV10 in VASP. The learned potential PET-MAD ranked its faces and endings, and with D3 chose the arrangement, and but for magnetic metals and some other magnets set the film's thinning and inner displacements and each slab's far face, which DFT holds as they are. r²SCAN+rVV10 in our DFT code (PAW, 480 eV, dipole correction) relaxed up to 6 Å on each side of the interface, and the same atoms of each slab alone, for up to three pairs of endings. The values are those of the pair with the highest work of separation less the cost of its two cuts, which is the potential's less what the bare slabs gain in DFT. Band edges are those of the unstrained bulk crystals in HSE06, plus any spin–orbit shift from r²SCAN in VASP, lined up by the atoms' potentials in each slab's middle, and followed to the interface along any field there.", "check_against_measurements": {"summary": "The valence offsets were compared with published measurements on 103 pairs, whatever face was measured, and the conduction offsets on 40, many of them derived from measured gaps. They were 0.91 and 0.93 eV off (root mean square). Half of the valence offsets were within 0.38 eV, but 19 missed by over 1 eV, and the worst by 3.9 eV. Sorted afterwards, those with a face that is said to be made neutral by a partly filled plane, or with a warning of a field, did no better than predicting no change, and those with a gap of over 6 eV were about 1.2 eV off. The work and the dipole are unchecked. About a fifth of the library was added after this comparison: most of its magnets, ordered alloys and semimetals, every crystal of over 24 atoms, and those with Pr, Nd or a noble gas.", "properties": {"valence offset": {"bar": "missed, with a mean error in a change of 0.92 eV, against a bar of 0.35 and 1.76 for predicting no change", "least_change_taken_as_resolved": "0.95 eV"}, "conduction offset": {"bar": "missed, with a mean error in a change of 0.70 eV, against a bar of 0.35 and 1.42 for predicting no change", "least_change_taken_as_resolved": "0.95 eV"}}}, "known_limit": "Our DFT code often warns that a k-mesh, which is shifted off Γ, lacks the crystal's symmetry. For 107 bulk crystals with that warning, the HSE06 gaps were within 0.1 eV of VASP's. Its effect on the slabs is untested.", "warnings": ["Nothing tests how far the two crystals would react in time, or whether this interface could be grown. Other faces, endings or oxygen contents can give very different values."], "caution": "Some of these results are doubtful; see the notes after them.", "substrate": {"formula": "Ar", "space_group": "Fm-3m", "lattice_lengths_A": [5.176, 5.176, 5.176], "face": "(111)", "cells_in_the_ending": 1, "outer_planes_before_relaxing": "Ar, Ar at 3.0 Å", "hse06_gap_eV": 10.41, "r2scan_rvv10_gap_without_spin_orbit_coupling_eV": 9.53, "spin_orbit_coupling_included": false, "bare_ionisation_energy_eV": 10.9, "bare_electron_affinity_eV": 0.49}, "film": {"formula": "Ga2Te5", "space_group": "I4/m", "lattice_lengths_A": [8.016, 8.016, 6.861], "face": "(101)", "cells_in_the_ending": 1, "outer_planes_before_relaxing": "Te, Ga at 0.4 Å, Te at 0.8 Å, Te at 1.7 Å", "on_the_relaxed_bare_face": "each element's outermost atom lies at a depth of 0.0 Å for Te and 1.4 Å for Ga", "note": "The lattice lengths are the unstrained crystal's, and the bare levels the strained film's.", "hse06_gap_eV": 1.5, "r2scan_rvv10_gap_without_spin_orbit_coupling_eV": 1.18, "spin_orbit_coupling_included": true, "bare_ionisation_energy_eV": 5.44, "bare_electron_affinity_eV": 3.95}, "fit": "2 cells of Ga₂Te₅(101) on 7 of Ar(111), with [1-1-1] along [1-21], in 81.2 Å² and 119 atoms; the film is strained by +0.5% and −4.5% in the plane and +1.8% along its normal", "values": {"valence_offset_eV": 5.6, "conduction_offset_eV": -3.31, "work_of_separation_J_per_m2": 0.09, "shortest_distance_across_A": 3.76, "interface_dipole_eV": 0.15, "alignment": "straddling (type I), with the lower conduction edge in Ga₂Te₅ and the higher valence edge in Ga₂Te₅"}, "standard_errors": {}, "definitions": {"valence_offset_eV": "The film's valence edge less the substrate's.", "conduction_offset_eV": "The film's conduction edge less the substrate's.", "work_of_separation_J_per_m2": "The energy to part the interface into two relaxed slabs, with the film still strained.", "shortest_distance_across_A": "The shortest distance between an atom of the substrate and one of the film.", "interface_dipole_eV": "How far joining raises the film's levels against the substrate's, from where a common vacuum level puts them."}, "search": ["the learned potential PET-MAD, with D3's dispersion, relaxed 32 placings, and has a work of separation of 0.09 J/m² for this one", "Ga₂Te₅ ends, before relaxing and in one cell of its face, in Te, Ga at 0.4 Å, Te at 0.8 Å, Te at 1.7 Å"], "other_endings": [], "bonding": "shortest distance across 3.76 Å (Te–Ar, the film's atom first); contacts within 1.17 times their covalent radii and 0.7 Å of both atoms' shortest: none", "structure": {"cell_A": [[0.0, 6.34, 0.0], [-12.811, -3.17, 0.0], [0.0, 0.0, 60.48]], "symbols": "Ar Ar Ar Ar Ar Ar Ar Ar Ar Ar Ar Ar Ar Ar Ar Ar Ar Ar Ar Ar Ar Ar Ar Ar Ar Ar Ar Ar Ar Ar Ar Ar Ar Ar Ar Ar Ar Ar Ar Ar Ar Ar Ar Ar Ar Ar Ar Ar Ar Te Ga Te Te Te Ga Te Te Ga Te Te Te Ga Te Te Ga Te Te Te Ga Te Te Ga Te Te Te Ga Te Te Ga Te Te Te Ga Te Te Ga Te Te Te Ga Te Te Ga Te Te Te Ga Te Te Ga Te Te Te Ga Te Te Ga Te Te Te Ga Te Te Ga Te Te Te Ga Te", "substrate_atoms": 49, "positions_from_the_learned_potential_A": [[-11.01, -0.01, 6.72], [-9.19, 1.04, 9.81], [-10.98, 2.11, 12.95], [-10.98, 0.0, 15.94], [-9.15, 1.06, 18.93], [-11.03, 2.27, 22.09], [-9.42, -1.37, 26.51], [-7.35, -0.01, 6.72], [-5.53, 1.04, 9.81], [-7.32, 2.11, 12.95], [-7.32, 0.0, 15.94], [-5.49, 1.06, 18.93], [-7.4, 2.13, 21.79], [-5.92, -0.11, 25.95], [-9.18, 3.16, 6.72], [-7.36, 4.21, 9.81], [-9.15, -1.06, 12.95], [-9.15, 3.17, 15.94], [-7.32, 4.23, 18.93], [-9.01, -1.04, 22.8], [-8.85, 1.83, 25.06], [-3.69, -0.01, 6.72], [-1.87, 1.04, 9.81], [-3.66, 2.11, 12.95], [-3.66, 0.0, 15.94], [-1.83, 1.06, 18.93], [-3.4, 1.92, 21.99], [-2.35, 0.4, 25.13], [-5.52, 3.16, 6.72], [-3.7, 4.21, 9.81], [-5.49, -1.06, 12.95], [-5.49, 3.17, 15.94], [-3.66, 4.23, 18.93], [-5.51, -0.92, 21.96], [-5.53, 3.07, 24.56], [-0.03, 6.33, 6.72], [-11.02, -2.13, 9.81], [0.0, 2.11, 12.95], [0.0, 0.0, 15.94], [-10.98, -2.11, 18.93], [-12.61, -0.97, 23.26], [-12.25, 1.45, 25.88], [-1.86, 3.16, 6.72], [-0.04, 4.21, 9.81], [-1.83, 5.28, 12.95], [-1.83, 3.17, 15.94], [0.0, 4.23, 18.93], [-1.78, 5.04, 22.01], [-2.8, 3.55, 26.63], [-2.0, 2.12, 53.76], [-3.86, 3.11, 52.4], [-4.78, -0.83, 52.73], [-1.95, -0.03, 51.89], [-5.59, 2.11, 50.71], [-5.94, 4.7, 50.46], [-2.02, 3.76, 49.99], [-4.84, -0.72, 48.22], [-0.95, 4.7, 47.77], [-1.23, 0.93, 47.4], [-4.82, 3.2, 46.44], [-2.01, 3.87, 45.48], [-2.28, 0.11, 45.11], [-4.8, 0.76, 44.65], [-1.14, 1.05, 42.92], [-3.66, 1.71, 42.47], [-3.94, 4.28, 42.09], [-1.12, 4.96, 41.13], [-4.72, 0.88, 40.18], [-4.99, 3.46, 39.81], [-1.1, 2.52, 39.35], [-3.85, 4.4, 37.61], [-6.37, -1.28, 37.16], [-0.24, 6.05, 36.79], [-3.83, 1.97, 35.83], [-1.02, 2.65, 34.88], [-1.3, 5.22, 34.5], [-3.81, -0.46, 34.05], [-0.24, 6.13, 32.26], [-2.73, 0.46, 31.8], [-3.07, 3.05, 31.56], [-6.74, -1.16, 30.35], [-3.9, -0.34, 29.55], [-4.85, 2.03, 29.94], [-6.7, 2.99, 28.54], [-8.4, 3.71, 53.76], [-10.26, -1.64, 52.4], [-11.18, 0.75, 52.73], [-8.36, 1.55, 51.89], [-12.0, -2.65, 50.71], [-12.34, -0.05, 50.46], [-8.43, -1.0, 49.99], [-11.24, 0.87, 48.22], [-7.35, -0.06, 47.77], [-7.63, 2.52, 47.4], [-11.22, -1.56, 46.44], [-8.41, -0.89, 45.48], [-8.69, 1.69, 45.11], [-11.21, 2.34, 44.65], [-7.55, 2.63, 42.92], [-10.06, 3.3, 42.47], [-10.34, -0.47, 42.09], [-7.52, 0.21, 41.13], [-11.12, 2.47, 40.18], [-11.4, -1.3, 39.81], [-7.51, 4.11, 39.35], [-10.26, -0.35, 37.61], [-12.77, 0.31, 37.16], [-6.65, 1.29, 36.79], [-10.23, 3.56, 35.83], [-7.42, 4.23, 34.88], [-7.7, 0.47, 34.5], [-10.22, 1.12, 34.05], [-6.65, 1.39, 32.26], [-9.13, 2.05, 31.81], [-9.48, -1.69, 31.56], [-0.33, 3.6, 30.33], [-10.29, 1.24, 29.54], [-11.25, -2.72, 29.94], [-0.28, 1.39, 28.52]], "relaxed_positions_A": [[-11.01, -0.01, 6.72], [-9.19, 1.04, 9.81], [-10.98, 2.11, 12.95], [-10.98, 0.0, 15.94], [-9.15, 1.06, 18.93], [-11.0, 2.21, 22.09], [-9.43, -1.37, 26.55], [-7.35, -0.01, 6.72], [-5.53, 1.04, 9.81], [-7.32, 2.11, 12.95], [-7.32, 0.0, 15.94], [-5.49, 1.06, 18.93], [-7.37, 2.13, 21.8], [-5.93, -0.12, 26.04], [-9.18, 3.16, 6.72], [-7.36, 4.21, 9.81], [-9.15, -1.06, 12.95], [-9.15, 3.17, 15.94], [-7.32, 4.23, 18.93], [-9.0, -1.06, 22.77], [-8.85, 1.83, 25.06], [-3.69, -0.01, 6.72], [-1.87, 1.04, 9.81], [-3.66, 2.11, 12.95], [-3.66, 0.0, 15.94], [-1.83, 1.06, 18.93], [-3.44, 1.98, 21.96], [-2.42, 0.41, 25.14], [-5.52, 3.16, 6.72], [-3.7, 4.21, 9.81], [-5.49, -1.06, 12.95], [-5.49, 3.17, 15.94], [-3.66, 4.23, 18.93], [-5.46, -0.96, 21.97], [-5.52, 3.06, 24.58], [-0.03, 6.33, 6.72], [-11.02, -2.13, 9.81], [0.0, 2.11, 12.95], [0.0, 0.0, 15.94], [-10.98, -2.11, 18.93], [-12.64, -1.0, 23.25], [-12.25, 1.51, 25.92], [-1.86, 3.16, 6.72], [-0.04, 4.21, 9.81], [-1.83, 5.28, 12.95], [-1.83, 3.17, 15.94], [0.0, 4.23, 18.93], [-1.76, 5.1, 22.03], [-2.8, 3.57, 26.7], [-2.0, 2.13, 53.73], [-3.87, 3.11, 52.38], [-4.79, -0.83, 52.7], [-1.96, -0.03, 51.86], [-5.6, 2.11, 50.69], [-5.95, 4.7, 50.44], [-2.03, 3.76, 49.97], [-4.85, -0.72, 48.2], [-0.96, 4.7, 47.75], [-1.24, 0.93, 47.37], [-4.82, 3.2, 46.41], [-2.02, 3.87, 45.46], [-2.29, 0.11, 45.09], [-4.81, 0.76, 44.63], [-1.15, 1.05, 42.89], [-3.67, 1.71, 42.44], [-3.94, 4.28, 42.07], [-1.13, 4.96, 41.11], [-4.72, 0.88, 40.15], [-5.0, 3.46, 39.78], [-1.11, 2.52, 39.33], [-3.86, 4.4, 37.59], [-6.37, -1.28, 37.14], [-0.25, 6.05, 36.76], [-3.84, 1.97, 35.8], [-1.03, 2.65, 34.85], [-1.3, 5.22, 34.48], [-3.82, -0.46, 34.02], [-0.24, 6.16, 32.24], [-2.73, 0.45, 31.78], [-3.08, 3.05, 31.53], [-6.72, -1.17, 30.33], [-3.9, -0.35, 29.52], [-4.85, 2.03, 29.91], [-6.68, 3.01, 28.49], [-8.41, 3.71, 53.73], [-10.27, -1.64, 52.38], [-11.19, 0.75, 52.7], [-8.37, 1.55, 51.86], [-12.01, -2.65, 50.69], [-12.35, -0.05, 50.44], [-8.43, -0.99, 49.97], [-11.25, 0.87, 48.2], [-7.36, -0.06, 47.75], [-7.64, 2.52, 47.37], [-11.23, -1.56, 46.41], [-8.42, -0.88, 45.46], [-8.7, 1.69, 45.09], [-11.21, 2.34, 44.63], [-7.56, 2.64, 42.89], [-10.07, 3.3, 42.44], [-10.35, -0.47, 42.07], [-7.53, 0.21, 41.11], [-11.13, 2.47, 40.15], [-11.41, -1.3, 39.78], [-7.52, 4.11, 39.33], [-10.26, -0.35, 37.59], [-12.78, 0.31, 37.14], [-6.65, 1.3, 36.76], [-10.24, 3.56, 35.8], [-7.43, 4.23, 34.85], [-7.71, 0.47, 34.48], [-10.23, 1.12, 34.02], [-6.65, 1.41, 32.24], [-9.14, 2.03, 31.77], [-9.5, -1.71, 31.53], [-0.3, 3.58, 30.32], [-10.3, 1.24, 29.51], [-11.26, -2.73, 29.9], [-0.27, 1.42, 28.48]], "largest_force_eV_per_A": 0.05}, "notes_on_the_results": {"warnings": ["The joined cell has rearranged, moving an atom of Ar in Ar by 2.6 Å, and another search could end elsewhere."]}, "run_times": ["structure search with the learned potential PET-MAD and D3 (119 atoms): 187 s on 16 vCPUs (AMD EPYC).", "r²SCAN+rVV10 potentials and edges of a bulk crystal in our DFT code, 2 runs (1 to 7 atoms): 7 to 9 s each on 16 vCPUs (Intel Xeon).", "HSE06 band edges of a bulk crystal in our DFT code, 2 runs (1 to 7 atoms): 5 to 8 s each on 16 vCPUs (AMD EPYC).", "r²SCAN+rVV10 relaxation of a slab in our DFT code, 3 runs (49 to 119 atoms): 39 to 372 s each on 16 vCPUs (Intel Xeon).", "r²SCAN+rVV10 single point of a slab in our DFT code, 3 runs (49 to 119 atoms): 38 to 168 s each on 16 vCPUs (AMD EPYC, Intel Xeon)."]}